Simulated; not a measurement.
{"material": "R3m GeTe(11-20) on R-3m KNdTe₂(10-11)", "family": "junctions of semiconductors and insulators", "design": {"substrate": "KNdTe2", "film": "GeTe", "fit": 1}, "method": "One abrupt interface between two stoichiometric slabs in vacuum, at 0 K, with the film strained to the substrate. Indices are on the axes of each space group's standard setting. Each crystal was relaxed beforehand in r²SCAN+rVV10 in VASP. The learned potential PET-MAD ranked its faces and endings, and with D3 chose the arrangement, and but for magnetic metals and some other magnets set the film's thinning and inner displacements and each slab's far face, which DFT holds as they are. r²SCAN+rVV10 in our DFT code (PAW, 480 eV, dipole correction) relaxed up to 6 Å on each side of the interface, and the same atoms of each slab alone, for up to three pairs of endings. The values are those of the pair with the highest work of separation less the cost of its two cuts, which is the potential's less what the bare slabs gain in DFT. Band edges are those of the unstrained bulk crystals in HSE06, plus any spin–orbit shift, lined up by the atoms' potentials in each slab's middle, and followed to the interface along any field there. The spin–orbit shifts of GeTe are HSE06's own, on that build. They're how far the whole zone's edges move, against the mean potential, when the coupling is turned on. The spin–orbit shifts of KNdTe₂ are from r²SCAN in VASP.", "check_against_measurements": {"summary": "The valence offsets were compared with published measurements on 103 pairs, whatever face was measured, and the conduction offsets on 40, many of them derived from measured gaps. They were 0.91 and 0.93 eV off (root mean square). Half of the valence offsets were within 0.38 eV, but 19 missed by over 1 eV, and the worst by 3.9 eV. Sorted afterwards, those with a face that is said to be made neutral by a partly filled plane, or with a warning of a field, did no better than predicting no change, and those with a gap of over 6 eV were about 1.2 eV off. The work and the dipole are unchecked. About a fifth of the library was added after this comparison: most of its magnets, ordered alloys and semimetals, every crystal of over 24 atoms, and those with Pr, Nd or a noble gas.", "properties": {"valence offset": {"bar": "missed, with a mean error in a change of 0.92 eV, against a bar of 0.35 and 1.76 for predicting no change", "least_change_taken_as_resolved": "0.95 eV"}, "conduction offset": {"bar": "missed, with a mean error in a change of 0.70 eV, against a bar of 0.35 and 1.42 for predicting no change", "least_change_taken_as_resolved": "0.95 eV"}}}, "known_limit": "Our DFT code often warns that a k-mesh, which is shifted off Γ, lacks the crystal's symmetry. For 107 bulk crystals with that warning, the HSE06 gaps were within 0.1 eV of VASP's. Its effect on the slabs is untested.", "warnings": ["The 4f electrons of Nd are held in the core, as for a trivalent atom, by pslibrary's PAW files with an added f projector that was set by agreement with VASP.", "In real KNdTe₂, 4f levels can lie inside this gap, which may then be narrower, and neither code has them.", "Nothing tests how far the two crystals would react in time, or whether this interface could be grown. Other faces, endings or oxygen contents can give very different values."], "caution": "Some of these results are doubtful; see the notes after them.", "substrate": {"formula": "KNdTe2", "space_group": "R-3m", "lattice_lengths_A": [4.596, 4.596, 24.346], "face": "(10-11)", "cells_in_the_ending": 2, "outer_planes_before_relaxing": "K, Te₂ at 0.9 Å, Nd₂ at 2.0 Å, Te₂ at 3.0 Å", "on_the_relaxed_bare_face": "each element's outermost atom lies at a depth of 0.0 Å for K, 0.8 Å for Te and 2.1 Å for Nd", "hse06_gap_eV": 1.59, "r2scan_rvv10_gap_without_spin_orbit_coupling_eV": 1.52, "spin_orbit_coupling_included": true, "bare_ionisation_energy_eV": 4.41, "bare_electron_affinity_eV": 2.82}, "film": {"formula": "GeTe", "space_group": "R3m", "lattice_lengths_A": [4.177, 4.177, 10.751], "face": "(11-20)", "cells_in_the_ending": 1, "outer_planes_before_relaxing": "GeTe, GeTe at 2.1 Å", "on_the_relaxed_bare_face": "each element's outermost atom lies at a depth of 0.0 Å for Te and 0.3 Å for Ge", "note": "The lattice lengths are the unstrained crystal's, and the bare levels the strained film's.", "hse06_gap_eV": 0.6, "r2scan_rvv10_gap_without_spin_orbit_coupling_eV": 0.55, "spin_orbit_coupling_included": true, "bare_ionisation_energy_eV": 4.65, "bare_electron_affinity_eV": 4.05}, "fit": "6 cells of GeTe(11-20) on 4 of KNdTe₂(10-11), with [1-10-1] along [01-1-1], in 151.2 Å² and 228 atoms; the film is strained by −0.9% and −1.9% in the plane and +0.4% along its normal", "values": {"valence_offset_eV": 0.8, "conduction_offset_eV": -0.19, "work_of_separation_J_per_m2": 0.28, "shortest_distance_across_A": 2.82, "interface_dipole_eV": 1.04, "alignment": "straddling (type I), with the lower conduction edge in GeTe and the higher valence edge in GeTe"}, "standard_errors": {}, "definitions": {"valence_offset_eV": "The film's valence edge less the substrate's.", "conduction_offset_eV": "The film's conduction edge less the substrate's.", "work_of_separation_J_per_m2": "The energy to part the interface into two relaxed slabs, with the film still strained.", "shortest_distance_across_A": "The shortest distance between an atom of the substrate and one of the film.", "interface_dipole_eV": "How far joining raises the film's levels against the substrate's, from where a common vacuum level puts them."}, "search": ["the learned potential PET-MAD, with D3's dispersion, relaxed 32 placings, and has a work of separation of 0.32 J/m² for this one", "KNdTe₂(10-11) is made neutral by a partly filled outer plane, and ends, before relaxing and in 2 cells of its face, in K, Te₂ at 0.9 Å, Nd₂ at 2.0 Å, Te₂ at 3.0 Å", "GeTe ends, before relaxing and in one cell of its face, in GeTe, GeTe at 2.1 Å", "the potential has no spin, and was given La in place of Nd"], "other_endings": [], "bonding": "shortest distance across 2.82 Å (Ge–Te, the film's atom first); contacts within 1.17 times their covalent radii and 0.7 Å of both atoms' shortest: Ge–Te 1.3 per nm² at 2.82–2.91 Å, Ge–K 0.7 per nm² at 3.20 Å, Te–K 2.0 per nm² at 3.28–3.45 Å, Te–Nd 1.3 per nm² at 3.50–3.78 Å", "structure": {"cell_A": [[-2.298, 8.223, 0.0], [-16.085, -8.223, 0.0], [0.0, 0.0, 60.48]], "symbols": "K Te Te Nd Nd Te Te K K Te Te Nd Nd Te Te K K Te Te Nd Nd Te Te K K Te Te Nd Nd Te Te K K Te Te Nd Nd Te Te K K Te Te Nd Nd Te Te K K Te Te Nd Nd Te Te K K Te Te Nd Nd Te Te K K Te Te Nd Nd Te Te K K Te Te Nd Nd Te Te K K Te Te Nd Nd Te Te K K Te Te Nd Nd Te Te K Ge Te Ge Te Ge Te Ge Te Ge Te Ge Te Ge Te Ge Te Ge Te Ge Te Ge Te Ge Te Ge Te Ge Te Ge Te Ge Te Ge Te Ge Te Ge Te Ge Te Ge Te Ge Te Ge Te Ge Te Ge Te Ge Te Ge Te Ge Te Ge Te Ge Te Ge Te Ge Te Ge Te Ge Te Ge Te Ge Te Ge Te Ge Te Ge Te Ge Te Ge Te Ge Te Ge Te Ge Te Ge Te Ge Te Ge Te Ge Te Ge Te Ge Te Ge Te Ge Te Ge Te Ge Te Ge Te Ge Te Ge Te Ge Te Ge Te Ge Te Ge Te Ge Te Ge Te Ge Te Ge Te Ge Te", "substrate_atoms": 96, "positions_from_the_learned_potential_A": [[-6.92, 4.52, 6.92], [-4.62, 6.84, 7.7], [-6.88, -1.32, 7.67], [-9.21, 0.3, 8.92], [-4.58, 0.35, 8.97], [-6.92, 2.47, 9.79], [-2.28, 2.41, 9.84], [-4.56, 4.93, 10.71], [-6.93, -3.27, 10.7], [-2.29, 7.38, 11.85], [-4.61, -0.86, 11.86], [-6.89, 1.22, 12.83], [-2.3, 1.22, 12.83], [-4.6, 3.18, 13.85], [-9.19, 3.18, 13.85], [-2.3, 5.65, 14.79], [-6.89, 5.65, 14.79], [-6.89, -0.1, 15.73], [-2.3, -0.1, 15.73], [-4.6, 1.86, 16.75], [-9.19, 1.86, 16.75], [-2.3, 3.83, 17.78], [-6.89, 3.83, 17.78], [-6.89, -1.93, 18.72], [-4.6, 6.3, 18.72], [-4.6, 0.54, 19.66], [-9.19, 0.54, 19.66], [-2.3, 2.51, 20.68], [-6.89, 2.51, 20.68], [-9.19, 4.47, 21.71], [-4.6, 4.47, 21.71], [-4.6, -1.28, 22.65], [-2.3, 6.94, 22.65], [-2.3, 1.19, 23.59], [-6.89, 1.19, 23.59], [-9.19, 3.15, 24.61], [-4.6, 3.15, 24.61], [-6.88, 5.14, 25.75], [-2.3, 5.17, 25.77], [-2.27, -0.58, 26.72], [-6.93, -0.62, 26.61], [-9.21, 1.79, 27.59], [-4.52, 1.99, 27.61], [-7.04, 3.79, 28.72], [-2.23, 4.01, 28.78], [-4.72, 5.67, 29.97], [-7.02, -2.52, 29.54], [-4.74, -0.17, 29.98], [-13.81, -3.71, 6.92], [-11.51, -1.38, 7.7], [-16.07, -1.32, 7.67], [-16.11, -7.93, 8.92], [-13.77, 0.35, 8.97], [-13.81, -5.76, 9.79], [-11.48, 2.41, 9.84], [-11.46, -3.29, 10.71], [-16.12, -3.27, 10.7], [-9.19, -0.85, 11.85], [-13.8, -0.86, 11.86], [-13.79, -7.0, 12.83], [-11.49, 1.22, 12.83], [-11.49, -5.04, 13.85], [-16.08, -5.04, 13.85], [-9.19, -2.57, 14.79], [-13.79, -2.57, 14.79], [-16.08, -0.1, 15.73], [-11.49, -0.1, 15.73], [-13.79, 1.86, 16.75], [-16.08, -6.36, 16.75], [-9.19, -4.4, 17.78], [-13.79, -4.4, 17.78], [-16.08, -1.93, 18.72], [-11.49, -1.93, 18.72], [-13.79, 0.54, 19.66], [-16.08, -7.68, 19.66], [-11.49, 2.51, 20.68], [-13.79, -5.72, 20.68], [-16.08, -3.75, 21.71], [-11.49, -3.75, 21.71], [-13.79, -1.28, 22.65], [-9.19, -1.28, 22.65], [-11.49, 1.19, 23.59], [-13.79, -7.04, 23.59], [-16.08, -5.07, 24.61], [-11.49, -5.07, 24.61], [-13.82, -3.03, 25.6], [-9.19, -3.09, 25.59], [-11.44, -0.61, 26.55], [-16.16, -0.52, 26.6], [-16.12, -6.27, 27.7], [-13.83, 1.82, 27.52], [-13.74, -4.27, 28.45], [-9.2, -4.38, 28.47], [-11.42, -2.5, 29.39], [-15.95, -2.2, 29.57], [-13.51, -0.06, 30.27], [-15.26, -2.74, 53.27], [-12.12, -2.04, 53.56], [-11.7, -4.04, 51.67], [-14.44, -4.79, 51.44], [-15.31, -2.6, 49.21], [-12.16, -2.03, 49.3], [-11.81, -3.89, 47.24], [-14.45, -4.75, 47.24], [-15.26, -2.52, 45.14], [-12.15, -2.01, 45.14], [-11.81, -3.89, 43.05], [-14.45, -4.75, 43.05], [-15.26, -2.52, 40.95], [-12.15, -2.01, 40.95], [-11.81, -3.89, 38.86], [-14.45, -4.75, 38.86], [-15.33, -2.58, 36.83], [-12.16, -1.98, 36.84], [-11.79, -3.97, 34.64], [-14.45, -4.85, 34.63], [-15.42, -2.82, 32.35], [-12.21, -1.95, 32.83], [-4.91, 4.11, 53.27], [-1.78, 4.81, 53.56], [-1.36, 2.82, 51.67], [-4.1, 2.07, 51.44], [-4.97, 4.25, 49.21], [-1.82, 4.82, 49.3], [-1.47, 2.96, 47.24], [-4.11, 2.1, 47.24], [-4.92, 4.33, 45.14], [-1.81, 4.84, 45.14], [-1.47, 2.96, 43.05], [-4.11, 2.1, 43.05], [-4.92, 4.33, 40.95], [-1.81, 4.84, 40.95], [-1.47, 2.96, 38.86], [-4.11, 2.1, 38.86], [-4.97, 4.25, 36.91], [-1.82, 4.8, 36.78], [-1.38, 2.75, 34.45], [-4.08, 2.08, 34.76], [-4.94, 4.32, 32.46], [-1.85, 4.53, 32.42], [-10.66, 2.74, 53.27], [-7.52, 3.44, 53.56], [-7.11, 1.45, 51.67], [-9.84, 0.7, 51.44], [-10.72, 2.88, 49.21], [-7.56, 3.45, 49.3], [-7.22, 1.59, 47.24], [-9.86, 0.73, 47.24], [-10.66, 2.96, 45.14], [-7.56, 3.47, 45.14], [-7.22, 1.59, 43.05], [-9.86, 0.73, 43.05], [-10.66, 2.96, 40.95], [-7.56, 3.47, 40.95], [-7.22, 1.59, 38.86], [-9.86, 0.73, 38.86], [-10.72, 2.9, 36.84], [-7.57, 3.49, 36.85], [-7.1, 1.58, 34.36], [-9.84, 0.77, 34.51], [-10.61, 2.87, 32.7], [-7.47, 3.37, 32.25], [-14.11, -6.86, 53.27], [-13.27, 2.07, 53.56], [-12.85, 0.08, 51.67], [-15.58, -0.68, 51.44], [-14.16, -6.71, 49.21], [-13.31, 2.08, 49.3], [-12.96, 0.22, 47.24], [-15.6, -0.64, 47.24], [-14.11, -6.64, 45.14], [-13.3, 2.1, 45.14], [-12.96, 0.22, 43.05], [-15.6, -0.64, 43.05], [-14.11, -6.64, 40.95], [-13.3, 2.1, 40.95], [-12.96, 0.22, 38.86], [-15.6, -0.64, 38.86], [-14.13, -6.69, 36.77], [-13.34, 2.16, 36.86], [-12.92, 0.17, 34.51], [-15.61, -0.66, 34.42], [-14.15, -6.8, 32.71], [-13.25, 2.25, 32.62], [-3.77, -0.0, 53.27], [-0.63, 0.7, 53.56], [-2.51, 6.93, 51.67], [-5.24, 6.18, 51.44], [-3.82, 0.14, 49.21], [-0.67, 0.71, 49.3], [-2.62, 7.07, 47.24], [-5.26, 6.21, 47.24], [-3.77, 0.22, 45.14], [-0.67, 0.73, 45.14], [-2.62, 7.07, 43.05], [-5.26, 6.21, 43.05], [-3.77, 0.22, 40.95], [-0.67, 0.73, 40.95], [-2.62, 7.07, 38.86], [-5.26, 6.21, 38.86], [-3.76, 0.19, 36.81], [-0.66, 0.66, 36.75], [-2.58, 7.01, 34.5], [-5.27, 6.2, 34.6], [-3.76, 0.07, 32.99], [-0.68, 0.69, 32.53], [-9.51, -1.37, 53.27], [-6.37, -0.67, 53.56], [-5.96, -2.67, 51.67], [-8.69, -3.42, 51.44], [-9.57, -1.23, 49.21], [-6.42, -0.66, 49.3], [-6.07, -2.52, 47.24], [-8.71, -3.38, 47.24], [-9.52, -1.15, 45.14], [-6.41, -0.64, 45.14], [-6.07, -2.52, 43.05], [-8.71, -3.38, 43.05], [-9.52, -1.15, 40.95], [-6.41, -0.64, 40.95], [-6.07, -2.52, 38.86], [-8.71, -3.38, 38.86], [-9.56, -1.19, 36.84], [-6.4, -0.66, 36.77], [-6.03, -2.53, 34.62], [-8.73, -3.35, 34.55], [-9.59, -1.34, 32.66], [-6.44, -0.58, 32.75]], "relaxed_positions_A": [[-6.92, 4.52, 6.92], [-4.62, 6.84, 7.7], [-6.88, -1.32, 7.67], [-9.21, 0.3, 8.92], [-4.58, 0.35, 8.97], [-6.92, 2.47, 9.79], [-2.28, 2.41, 9.84], [-4.56, 4.93, 10.71], [-6.93, -3.27, 10.7], [-2.29, 7.38, 11.85], [-4.61, -0.86, 11.86], [-6.89, 1.22, 12.83], [-2.3, 1.22, 12.83], [-4.6, 3.18, 13.85], [-9.19, 3.18, 13.85], [-2.3, 5.65, 14.79], [-6.89, 5.65, 14.79], [-6.89, -0.1, 15.73], [-2.3, -0.1, 15.73], [-4.6, 1.86, 16.75], [-9.19, 1.86, 16.75], [-2.3, 3.83, 17.78], [-6.89, 3.83, 17.78], [-6.89, -1.93, 18.72], [-4.6, 6.3, 18.72], [-4.6, 0.54, 19.66], [-9.19, 0.54, 19.66], [-2.3, 2.51, 20.68], [-6.89, 2.51, 20.68], [-9.19, 4.47, 21.71], [-4.6, 4.47, 21.71], [-4.6, -1.28, 22.65], [-2.3, 6.94, 22.65], [-2.3, 1.19, 23.59], [-6.89, 1.19, 23.59], [-9.19, 3.15, 24.61], [-4.6, 3.15, 24.61], [-6.88, 5.12, 25.69], [-2.3, 5.14, 25.72], [-2.26, -0.58, 26.72], [-6.93, -0.61, 26.6], [-9.22, 1.8, 27.53], [-4.53, 2.01, 27.56], [-7.07, 3.83, 28.61], [-2.22, 4.01, 28.65], [-4.72, 5.63, 29.87], [-7.05, -2.56, 29.47], [-4.79, -0.16, 29.95], [-13.81, -3.71, 6.92], [-11.51, -1.38, 7.7], [-16.07, -1.32, 7.67], [-16.11, -7.93, 8.92], [-13.77, 0.35, 8.97], [-13.81, -5.76, 9.79], [-11.48, 2.41, 9.84], [-11.46, -3.29, 10.71], [-16.12, -3.27, 10.7], [-9.19, -0.85, 11.85], [-13.8, -0.86, 11.86], [-13.79, -7.0, 12.83], [-11.49, 1.22, 12.83], [-11.49, -5.04, 13.85], [-16.08, -5.04, 13.85], [-9.19, -2.57, 14.79], [-13.79, -2.57, 14.79], [-16.08, -0.1, 15.73], [-11.49, -0.1, 15.73], [-13.79, 1.86, 16.75], [-16.08, -6.36, 16.75], [-9.19, -4.4, 17.78], [-13.79, -4.4, 17.78], [-16.08, -1.93, 18.72], [-11.49, -1.93, 18.72], [-13.79, 0.54, 19.66], [-16.08, -7.68, 19.66], [-11.49, 2.51, 20.68], [-13.79, -5.72, 20.68], [-16.08, -3.75, 21.71], [-11.49, -3.75, 21.71], [-13.79, -1.28, 22.65], [-9.19, -1.28, 22.65], [-11.49, 1.19, 23.59], [-13.79, -7.04, 23.59], [-16.08, -5.07, 24.61], [-11.49, -5.07, 24.61], [-13.8, -3.05, 25.52], [-9.19, -3.09, 25.5], [-11.45, -0.61, 26.54], [-16.17, -0.53, 26.6], [-16.11, -6.25, 27.64], [-13.82, 1.82, 27.48], [-13.72, -4.25, 28.31], [-9.2, -4.34, 28.32], [-11.42, -2.55, 29.3], [-15.93, -2.32, 29.52], [-13.56, -0.11, 30.25], [-15.27, -2.72, 53.23], [-12.13, -2.02, 53.53], [-11.72, -4.02, 51.64], [-14.45, -4.77, 51.4], [-15.33, -2.58, 49.17], [-12.17, -2.01, 49.26], [-11.83, -3.87, 47.2], [-14.47, -4.73, 47.2], [-15.27, -2.5, 45.11], [-12.17, -1.99, 45.11], [-11.83, -3.87, 43.01], [-14.47, -4.73, 43.01], [-15.27, -2.5, 40.92], [-12.17, -1.99, 40.92], [-11.83, -3.87, 38.82], [-14.47, -4.73, 38.82], [-15.34, -2.57, 36.81], [-12.17, -1.98, 36.77], [-11.77, -3.98, 34.65], [-14.45, -4.85, 34.6], [-15.42, -2.85, 32.33], [-12.19, -2.02, 32.78], [-4.93, 4.13, 53.23], [-1.79, 4.84, 53.53], [-1.38, 2.84, 51.64], [-4.11, 2.09, 51.4], [-4.99, 4.28, 49.17], [-1.83, 4.84, 49.26], [-1.49, 2.98, 47.2], [-4.13, 2.12, 47.2], [-4.93, 4.35, 45.11], [-1.83, 4.86, 45.11], [-1.49, 2.98, 43.01], [-4.13, 2.12, 43.01], [-4.93, 4.35, 40.92], [-1.83, 4.86, 40.92], [-1.49, 2.98, 38.82], [-4.13, 2.12, 38.82], [-4.99, 4.26, 36.88], [-1.8, 4.79, 36.7], [-1.36, 2.75, 34.39], [-4.07, 2.08, 34.69], [-4.92, 4.3, 32.34], [-1.87, 4.52, 32.37], [-10.67, 2.76, 53.23], [-7.54, 3.46, 53.53], [-7.12, 1.47, 51.64], [-9.85, 0.72, 51.4], [-10.73, 2.91, 49.17], [-7.58, 3.47, 49.26], [-7.23, 1.61, 47.2], [-9.87, 0.75, 47.2], [-10.68, 2.98, 45.11], [-7.57, 3.49, 45.11], [-7.23, 1.61, 43.01], [-9.87, 0.75, 43.01], [-10.68, 2.98, 40.92], [-7.57, 3.49, 40.92], [-7.23, 1.61, 38.82], [-9.87, 0.75, 38.82], [-10.73, 2.91, 36.85], [-7.56, 3.46, 36.77], [-7.07, 1.57, 34.25], [-9.81, 0.75, 34.51], [-10.59, 2.86, 32.71], [-7.4, 3.24, 32.04], [-14.12, -6.84, 53.23], [-13.28, 2.09, 53.53], [-12.87, 0.1, 51.64], [-15.6, -0.65, 51.4], [-14.18, -6.69, 49.17], [-13.32, 2.1, 49.26], [-12.98, 0.24, 47.2], [-15.62, -0.62, 47.2], [-14.13, -6.61, 45.11], [-13.32, 2.12, 45.11], [-12.98, 0.24, 43.01], [-15.62, -0.62, 43.01], [-14.13, -6.61, 40.92], [-13.32, 2.12, 40.92], [-12.98, 0.24, 38.82], [-15.62, -0.62, 38.82], [-14.15, -6.66, 36.77], [-13.32, 2.12, 36.79], [-12.89, 0.15, 34.45], [-15.6, -0.74, 34.38], [-14.14, -6.85, 32.73], [-13.19, 2.23, 32.57], [-3.78, 0.02, 53.23], [-0.64, 0.72, 53.53], [-2.53, 6.95, 51.64], [-5.26, 6.2, 51.4], [-3.84, 0.16, 49.17], [-0.69, 0.73, 49.26], [-2.64, 7.09, 47.2], [-5.28, 6.24, 47.2], [-3.79, 0.24, 45.11], [-0.68, 0.75, 45.11], [-2.64, 7.09, 43.01], [-5.28, 6.24, 43.01], [-3.79, 0.24, 40.92], [-0.68, 0.75, 40.92], [-2.64, 7.09, 38.82], [-5.28, 6.24, 38.82], [-3.77, 0.22, 36.78], [-0.66, 0.66, 36.69], [-2.57, 7.01, 34.48], [-5.27, 6.15, 34.53], [-3.76, 0.04, 32.97], [-0.64, 0.65, 32.48], [-9.52, -1.35, 53.23], [-6.39, -0.65, 53.53], [-5.97, -2.64, 51.64], [-8.7, -3.4, 51.4], [-9.58, -1.21, 49.17], [-6.43, -0.64, 49.26], [-6.08, -2.5, 47.2], [-8.72, -3.36, 47.2], [-9.53, -1.13, 45.11], [-6.42, -0.62, 45.11], [-6.08, -2.5, 43.01], [-8.72, -3.36, 43.01], [-9.53, -1.13, 40.92], [-6.42, -0.62, 40.92], [-6.08, -2.5, 38.82], [-8.72, -3.36, 38.82], [-9.57, -1.18, 36.82], [-6.42, -0.63, 36.73], [-6.03, -2.51, 34.7], [-8.71, -3.36, 34.59], [-9.59, -1.38, 32.68], [-6.41, -0.67, 32.75]], "largest_force_eV_per_A": 0.027}, "notes_on_the_results": {"warnings": ["KNdTe₂'s bare levels, and so the dipole, are those of its partly filled plane, and may be far from a real surface's. So may the line-up, where the crystals hardly bond.", "The comparison with measurements had no search of the whole zone, and took every spin–orbit shift from r²SCAN, so it doesn't test how the edges of GeTe are found here."]}, "run_times": ["structure search with the learned potential PET-MAD and D3 (228 atoms): 414 s on 16 vCPUs (AMD EPYC).", "r²SCAN+rVV10 potentials and edges of a bulk crystal in our DFT code, 2 runs (2 to 4 atoms): 5 to 11 s each on 16 vCPUs (AMD EPYC).", "HSE06 band edges of a bulk crystal in our DFT code (4 atoms): 37 s on 16 vCPUs (AMD EPYC).", "HSE06 band edges of a bulk crystal in our DFT code (2 atoms): 11 s on 16 vCPUs (AMD EPYC).", "r²SCAN+rVV10 relaxation of a slab in our DFT code (228 atoms): 1,108 s on 60 vCPUs (Intel Xeon).", "r²SCAN+rVV10 single point of a slab in our DFT code (228 atoms): 672 s on 60 vCPUs (Intel Xeon).", "r²SCAN+rVV10 relaxation of a slab in our DFT code, 2 runs (96 to 132 atoms): 275 to 349 s each on 16 vCPUs (AMD EPYC, Intel Xeon).", "r²SCAN+rVV10 single point of a slab in our DFT code, 2 runs (96 to 132 atoms): 223 to 428 s each on 16 vCPUs (Intel Xeon).", "r²SCAN+rVV10 relaxation of a slab in our DFT code, with no result as it stopped with an error, 2 runs: 637 to 820 s each on 16 vCPUs (Intel Xeon).", "HSE06 band edges of KNdTe₂, at listed points and over the zone, in our DFT code (4 atoms): 17 s on 16 vCPUs (AMD EPYC).", "HSE06 band edges of GeTe, at listed points and over the zone, in our DFT code (2 atoms): 11 s on 16 vCPUs (AMD EPYC).", "HSE06 band edges of GeTe over the zone, without and with spin–orbit coupling, each started from r²SCAN, in our DFT code (2 atoms): 110 s on 16 vCPUs (Intel Xeon)."]}